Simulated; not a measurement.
{"formula": "Cs8Au5At", "space_group": "I-4", "property": "relaxed structure and formation energy", "method": {"name": "r²SCAN", "program": "our DFT code", "known_error": "On alloys and other crystals with few anions or none in our tests, it missed measured formation enthalpies by 0.05 eV per atom and volumes by 1.5% on average."}, "notes": ["A learned potential took the relaxation's first steps, and DFT finished it. No distortion of lower symmetry was looked for, except any that an order of spins or orbitals brings, so the crystal may be unstable against one.", "The values with spin–orbit coupling rest on a further run, with no atom moved. All the others leave it out. In our tests on six compounds, our DFT code and VASP differed by 0.01 eV per atom on average in the coupling's effect on the formation energy.", "The hull is built from a list of measured and predicted phases of these elements, in the same method. Most of those were relaxed by a learned potential and then loosely by DFT, which in a few left the potential's cell as it was.", "The states at the Fermi level are averaged over about 0.1 eV.", "A label such as Cs1 counts that element's sites, in the structure's order.", "The formation energy is relative to bcc Cs, fcc Au and solid At₂ (a calculated form, as the solid has never been made).", "Our list of phases has no other structure of this formula, so none was compared.", "Nearly all the compounds of At from which the hull is built are copies of like elements' compounds, so a missing competing phase is likelier than usual.", "Spin–orbit coupling, left out unless a result names it, is strong in At. In our r²SCAN tests it raised four astatides' formation energies by 0.2 eV per At atom, lowered KAtF₄'s by as much, and narrowed the astatides' gaps by up to 0.9 eV.", "Astatine has no stable isotope, so this crystal is radioactive."], "structure": {"cell": {"a": 11.03, "c": 10.916}, "sites": [["Cs", "8g", 0.0751, 0.3183, 0.9396], ["Cs", "8g", 0.0761, 0.164, 0.3015], ["Au", "2a", 0, 0, 0], ["Au", "8g", 0.13, 0.2491, 0.6191], ["At", "2c", 0, 0.5, 0.25]], "relaxed_in": "r²SCAN", "before_relaxation": {"source": "a guess, made by putting other elements into another crystal's structure, with its cell estimated from like compounds, by learned potentials and a fit to DFT's volumes", "space_group": "I-4", "cell": {"a": 10.794, "c": 10.659}, "sites": [["Cs", "8g", 0.0739, 0.316, 0.9393], ["Cs", "8g", 0.079, 0.1619, 0.3036], ["Au", "2a", 0, 0, 0], ["Au", "8g", 0.1311, 0.2496, 0.6188], ["At", "2c", 0, 0.5, 0.25]]}}, "values": {"formation_energy_eV_per_atom": -0.47, "energy_above_hull_meV_per_atom": 28, "band_gap_eV": 0.0, "states_at_fermi_level_per_eV_per_atom": 0.85, "unenhanced_sommerfeld_coefficient_mJ_per_K2_per_mol_of_atoms": 2.01, "density_g_per_cm3": 5.65, "volume_Å3_per_atom": 47.43, "magnetic_order": "none", "formation_energy_with_spin_orbit_eV_per_atom": -0.419, "band_gap_with_spin_orbit_eV": 0.0, "states_at_fermi_level_with_spin_orbit_per_eV_per_atom": 0.86, "dimensions_of_bonding": 3, "is_polar": false, "nearest_neighbours_Å": {"Cs–Au": 3.63, "Cs–At": 3.84}, "neighbours": {"Cs1": "5 Au at 3.63 to 4.00 Å, 1 At at 4.02 Å and 3 Cs (1 at 4.14, 1 at 4.30 and 1 at 4.34 Å)", "Cs2": "5 Au at 3.64 to 3.92 Å, 1 At at 3.84 Å and 3 Cs (1 at 3.99, 1 at 4.14 and 1 at 4.30 Å)", "Au1": "8 Cs (4 at 3.67 and 4 at 3.85 Å)", "Au2": "8 Cs at 3.63 to 4.00 Å", "At": "8 Cs (4 at 3.84 and 4 at 4.02 Å)"}, "lowest_mixture_of_other_formulas": [{"formula": "Cs5Au4", "space_group": "Pnma", "share_of_atoms": 0.804, "formation_energy_eV_per_atom": -0.335, "structure_is_by_analogy": true}, {"formula": "CsAt", "space_group": "Pm-3m", "share_of_atoms": 0.143, "formation_energy_eV_per_atom": -1.597, "structure_is_by_analogy": true}, {"formula": "Cs", "share_of_atoms": 0.054}], "energy_above_that_mixture_meV_per_atom": 28}, "notes_on_the_results": {"notes": ["The relaxed crystal is itself among the listed phases, one built by analogy with a form of Cs₈Au₅I.", "No lower state came from starting with parallel spins.", "Its Fermi level lies about 0.2 eV above a gap of about 3.0 eV, with 2 electrons between them for every 14 atoms."]}, "run_times": {"relaxation_and_ground_state": ["The learned potential PET-MAD, first guess at the structure, which DFT may not use (14 atoms): 10 s on 4 vCPUs (Intel Xeon).", "Our DFT code, r²SCAN single point, 2 runs (14 atoms): 25 s (4×4×4 k-mesh, light settings) and 3.2 min (3×3×3 k-mesh, spin-polarised) on 4 vCPUs.", "Our DFT code, r²SCAN single point, 2 runs (14 atoms, 4×4×4 k-mesh, spin-polarised, light settings): 56 to 69 s each on 16 vCPUs (Intel Xeon).", "Our DFT code, r²SCAN relaxation, 2 runs (14 atoms): 1.9 min (192 k-points, 2 steps) and 5.8 min (4×4×4 k-mesh, 12 steps) on 16 vCPUs (Intel Xeon).", "Our DFT code, r²SCAN single point with band energies (14 atoms, 4×4×4 k-mesh, bands at 54 k-points): 60 s on 16 vCPUs (Intel Xeon).", "Our DFT code, r²SCAN single point with density of states (14 atoms, 3×3×3 k-mesh, 6×6×6 k-mesh for the density of states): 37 s on 16 vCPUs (Intel Xeon).", "Our DFT code, r²SCAN+SOC single point with density of states (14 atoms, 3×3×3 k-mesh, 6×6×6 k-mesh for the density of states): 2.1 min on 16 vCPUs (AMD EPYC).", "Together these used 3.8 vCPU-hours."]}}